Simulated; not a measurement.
{"series": "Clusters of 4 atoms on Cu(100)", "what_changes": "the metal", "about": "These values are gathered from the members' own records, and the series may have further members that aren't given here. A pair of members is compared in the methods that have both. The methods disagree on it if two put it in opposite orders, each by more than any stated margin, and it's otherwise too close to tell if one is within that margin. Signs are counted likewise. A percentage is null where the mean size is within the margin. Agreement between methods doesn't show that they're right.", "quantities": [{"quantity": "heaped less flat, for the whole cluster (positive if flat is lower), in eV", "methods_and_checks": ["Slab DFT in our DFT code, on the lowest flat and heaped clusters that a search with learned potentials and DFT found. Each semilocal method relaxed those, and any hybrid's or VASP's values are single points. A positive binding is a gain. One that breaks or much stretches a bond of the slab counts as reacted, and is used only where no other was found, or where most clusters react. A cluster is heaped if an atom sits on top of others, or stands over 1.2 Å above one and clearly further from the slab, so an upright one counts. Any other is called flat, and can be tilted, puckered or even three-dimensional. Either may be a saddle. This method missed our own marks against measurements. In r²SCAN+rVV10, dimers' binding on metals had a median error of 47% (0.09 eV; always guessing the measured median gives 34%), too strong in 6 of 14, with the right sign in 10 of 11 changes over 0.1 eV. Lone atoms' binding, nearly all on metals, had a median error of 26% (0.53 eV; always guessing the measured median gives 15%), too strong in 21 of 26, with the right sign in 48 of 62 changes over 0.1 eV. Whether the flat cluster of six is the lower gave the observed wetting in 50 of 59 pairs, and wrongly said 'wets' in 9 and 'does not wet' in 0, while guessing that metals alone are wetted gets 50. No nitride, silica or passivated face was among these. The search can miss a form's lowest cluster, and the slab, its mesh or a sheet's cell can be too small. A search of twice the effort from another seed, on 25 random pairs whose surface mostly stays intact, ended over 0.1 eV lower for 8 of 129 structures and as much higher for 1 (by at most 1.2 eV, or 11% of that one's binding against free atoms). It found 6 forms that the first hadn't, and missed 3. With a denser mesh (and a metal one layer thicker) or a wider sheet, the binding per atom of 12 clusters of four against free atoms moved by at most 0.09 eV (2%). Heaped less flat moved by at most 0.11 eV (10% of its mean size), but for one case whose new search missed the lowest heap, by 2.0 eV."], "members": [{"member": "Ag", "r²SCAN+rVV10": 0.98, "RPBE": 0.61, "PBEsol": 0.93}, {"member": "Al", "note": "Its own record lists doubts.", "r²SCAN+rVV10": 1.87, "RPBE": 1.41, "PBEsol": 1.82}, {"member": "Au", "note": "Its own record lists doubts.", "r²SCAN+rVV10": 1.08, "RPBE": 0.75, "PBEsol": 0.98}, {"member": "Co", "r²SCAN+rVV10": 0.99, "RPBE": 0.81}, {"member": "Fe", "r²SCAN+rVV10": 0.94, "RPBE": 0.71}, {"member": "In", "r²SCAN+rVV10": 0.87, "RPBE": 0.53, "PBEsol": 0.8}, {"member": "Ir", "note": "Its own record lists doubts.", "r²SCAN+rVV10": 1.73, "RPBE": 1.23, "PBEsol": 1.58}, {"member": "Mo", "r²SCAN+rVV10": 1.78, "RPBE": 1.45, "PBEsol": 1.84}, {"member": "Nb", "note": "Its own record lists doubts.", "r²SCAN+rVV10": 1.83, "RPBE": 1.49, "PBEsol": 1.85}, {"member": "Pt", "note": "Its own record lists doubts.", "r²SCAN+rVV10": 1.61, "RPBE": 1.21, "PBEsol": 1.44}, {"member": "Re", "r²SCAN+rVV10": 2.19, "RPBE": 1.66, "PBEsol": 1.99}, {"member": "Rh", "note": "Its own record lists doubts.", "r²SCAN+rVV10": 2.22, "RPBE": 1.62, "PBEsol": 2.08}, {"member": "Ru", "r²SCAN+rVV10": 2.62, "RPBE": 2.11, "PBEsol": 2.55}, {"member": "Sn", "note": "Its own record lists doubts.", "r²SCAN+rVV10": 1.12, "RPBE": 0.81, "PBEsol": 1.08}, {"member": "Ta", "r²SCAN+rVV10": 1.39, "RPBE": 0.93, "PBEsol": 1.36}, {"member": "Ti", "r²SCAN+rVV10": 1.44, "RPBE": 0.9, "PBEsol": 1.22}, {"member": "W", "r²SCAN+rVV10": 1.62, "RPBE": 1.18, "PBEsol": 1.54}, {"member": "Zn", "note": "Its own record lists doubts.", "r²SCAN+rVV10": 1.2, "RPBE": 0.68, "PBEsol": 1.13}], "agreement": {"margin": 0.05, "RPBE against r²SCAN+rVV10": {"on_each_member's_sign": {"agree": 18, "disagree": 0}, "on_each_pair's_order": {"agree": 133, "disagree": 4, "too_close_to_tell": 16}, "mean_difference": -0.411, "mean_absolute_difference_as_percent_of_the_mean_size": 26.9, "mean_absolute_difference_in_changes_between_members_as_percent_of_their_mean_size": 22.8}, "PBEsol against r²SCAN+rVV10": {"on_each_member's_sign": {"agree": 16, "disagree": 0}, "on_each_pair's_order": {"agree": 109, "disagree": 0, "too_close_to_tell": 11}, "mean_difference": -0.085, "mean_absolute_difference_as_percent_of_the_mean_size": 5.9, "mean_absolute_difference_in_changes_between_members_as_percent_of_their_mean_size": 15.3}}}, {"quantity": "binding per atom, against lone adatoms, in eV", "methods_and_checks": ["Slab DFT in our DFT code, on the lowest flat and heaped clusters that a search with learned potentials and DFT found. Each semilocal method relaxed those, and any hybrid's or VASP's values are single points. A positive binding is a gain. One that breaks or much stretches a bond of the slab counts as reacted, and is used only where no other was found, or where most clusters react. A cluster is heaped if an atom sits on top of others, or stands over 1.2 Å above one and clearly further from the slab, so an upright one counts. Any other is called flat, and can be tilted, puckered or even three-dimensional. Either may be a saddle. This method missed our own marks against measurements. In r²SCAN+rVV10, dimers' binding on metals had a median error of 47% (0.09 eV; always guessing the measured median gives 34%), too strong in 6 of 14, with the right sign in 10 of 11 changes over 0.1 eV. Lone atoms' binding, nearly all on metals, had a median error of 26% (0.53 eV; always guessing the measured median gives 15%), too strong in 21 of 26, with the right sign in 48 of 62 changes over 0.1 eV. Whether the flat cluster of six is the lower gave the observed wetting in 50 of 59 pairs, and wrongly said 'wets' in 9 and 'does not wet' in 0, while guessing that metals alone are wetted gets 50. No nitride, silica or passivated face was among these. The search can miss a form's lowest cluster, and the slab, its mesh or a sheet's cell can be too small. A search of twice the effort from another seed, on 25 random pairs whose surface mostly stays intact, ended over 0.1 eV lower for 8 of 129 structures and as much higher for 1 (by at most 1.2 eV, or 11% of that one's binding against free atoms). It found 6 forms that the first hadn't, and missed 3. With a denser mesh (and a metal one layer thicker) or a wider sheet, the binding per atom of 12 clusters of four against free atoms moved by at most 0.09 eV (2%). Heaped less flat moved by at most 0.11 eV (10% of its mean size), but for one case whose new search missed the lowest heap, by 2.0 eV."], "members": [{"member": "Ag", "r²SCAN+rVV10": 0.2, "RPBE": 0.12, "PBEsol": 0.21}, {"member": "Al", "note": "Its own record lists doubts.", "r²SCAN+rVV10": 0.23, "RPBE": 0.23, "PBEsol": 0.21}, {"member": "Au", "note": "Its own record lists doubts.", "r²SCAN+rVV10": 0.11, "RPBE": 0.03, "PBEsol": 0.13}, {"member": "Bi", "r²SCAN+rVV10": 0.11, "RPBE": 0.14, "PBEsol": 0.15}, {"member": "Co", "r²SCAN+rVV10": 0.45, "RPBE": 0.68}, {"member": "Cu", "note": "Its own record lists doubts.", "r²SCAN+rVV10": 0.34, "RPBE": 0.26, "PBEsol": 0.34}, {"member": "Fe", "r²SCAN+rVV10": 0.63, "RPBE": 0.77}, {"member": "In", "r²SCAN+rVV10": 0.04, "RPBE": -0.01, "PBEsol": 0.04}, {"member": "Ir", "note": "Its own record lists doubts.", "r²SCAN+rVV10": 1.04, "RPBE": 0.86, "PBEsol": 1.02}, {"member": "Mg", "note": "Its own record lists doubts.", "r²SCAN+rVV10": 0.09, "RPBE": 0.11, "PBEsol": 0.08}, {"member": "Mn", "r²SCAN+rVV10": 0.26, "RPBE": 0.35, "PBEsol": 0.44}, {"member": "Mo", "r²SCAN+rVV10": 1.56, "RPBE": 1.83, "PBEsol": 2.22}, {"member": "Nb", "note": "Its own record lists doubts.", "r²SCAN+rVV10": 1.72, "RPBE": 1.86, "PBEsol": 1.97}, {"member": "Ni", "note": "Its own record lists doubts.", "r²SCAN+rVV10": 0.6, "RPBE": 0.43}, {"member": "Pd", "note": "Its own record lists doubts.", "r²SCAN+rVV10": 0.24, "RPBE": 0.15, "PBEsol": 0.27}, {"member": "Pt", "note": "Its own record lists doubts.", "r²SCAN+rVV10": 0.28, "RPBE": 0.18, "PBEsol": 0.32}, {"member": "Re", "r²SCAN+rVV10": 2.2, "RPBE": 2.28, "PBEsol": 2.59}, {"member": "Rh", "note": "Its own record lists doubts.", "r²SCAN+rVV10": 0.69, "RPBE": 0.54, "PBEsol": 0.67}, {"member": "Ru", "r²SCAN+rVV10": 1.25, "RPBE": 1.29, "PBEsol": 1.5}, {"member": "Sb", "r²SCAN+rVV10": 0.03, "RPBE": 0.04, "PBEsol": 0.06}, {"member": "Sn", "note": "Its own record lists doubts.", "r²SCAN+rVV10": 0.16, "RPBE": 0.15, "PBEsol": 0.17}, {"member": "Ta", "r²SCAN+rVV10": 1.84, "RPBE": 1.87, "PBEsol": 1.87}, {"member": "Ti", "r²SCAN+rVV10": 0.65, "RPBE": 0.8, "PBEsol": 0.8}, {"member": "W", "r²SCAN+rVV10": 2.36, "RPBE": 2.39, "PBEsol": 2.62}, {"member": "Zn", "note": "Its own record lists doubts.", "r²SCAN+rVV10": 0.12, "RPBE": 0.06, "PBEsol": 0.11}], "agreement": {"margin": 0.04, "RPBE against r²SCAN+rVV10": {"on_each_member's_sign": {"agree": 22, "disagree": 0, "too_close_to_tell": 3}, "on_each_pair's_order": {"agree": 260, "disagree": 5, "too_close_to_tell": 35}, "mean_difference": 0.0084, "mean_absolute_difference_as_percent_of_the_mean_size": 13.4, "mean_absolute_difference_in_changes_between_members_as_percent_of_their_mean_size": 17.7}, "PBEsol against r²SCAN+rVV10": {"on_each_member's_sign": {"agree": 20, "disagree": 0, "too_close_to_tell": 2}, "on_each_pair's_order": {"agree": 203, "disagree": 4, "too_close_to_tell": 24}, "mean_difference": 0.103, "mean_absolute_difference_as_percent_of_the_mean_size": 15.7, "mean_absolute_difference_in_changes_between_members_as_percent_of_their_mean_size": 20.0}}}, {"quantity": "energy per atom over the bulk metal, in eV", "methods_and_checks": ["Slab DFT in our DFT code, on the lowest flat and heaped clusters that a search with learned potentials and DFT found. Each semilocal method relaxed those, and any hybrid's or VASP's values are single points. A positive binding is a gain. One that breaks or much stretches a bond of the slab counts as reacted, and is used only where no other was found, or where most clusters react. A cluster is heaped if an atom sits on top of others, or stands over 1.2 Å above one and clearly further from the slab, so an upright one counts. Any other is called flat, and can be tilted, puckered or even three-dimensional. Either may be a saddle. This method missed our own marks against measurements. In r²SCAN+rVV10, dimers' binding on metals had a median error of 47% (0.09 eV; always guessing the measured median gives 34%), too strong in 6 of 14, with the right sign in 10 of 11 changes over 0.1 eV. Lone atoms' binding, nearly all on metals, had a median error of 26% (0.53 eV; always guessing the measured median gives 15%), too strong in 21 of 26, with the right sign in 48 of 62 changes over 0.1 eV. Whether the flat cluster of six is the lower gave the observed wetting in 50 of 59 pairs, and wrongly said 'wets' in 9 and 'does not wet' in 0, while guessing that metals alone are wetted gets 50. No nitride, silica or passivated face was among these. The search can miss a form's lowest cluster, and the slab, its mesh or a sheet's cell can be too small. A search of twice the effort from another seed, on 25 random pairs whose surface mostly stays intact, ended over 0.1 eV lower for 8 of 129 structures and as much higher for 1 (by at most 1.2 eV, or 11% of that one's binding against free atoms). It found 6 forms that the first hadn't, and missed 3. With a denser mesh (and a metal one layer thicker) or a wider sheet, the binding per atom of 12 clusters of four against free atoms moved by at most 0.09 eV (2%). Heaped less flat moved by at most 0.11 eV (10% of its mean size), but for one case whose new search missed the lowest heap, by 2.0 eV."], "members": [{"member": "Ag", "r²SCAN+rVV10": 0.13, "RPBE": 0.0, "PBEsol": 0.12}, {"member": "Al", "note": "Its own record lists doubts.", "r²SCAN+rVV10": -0.28, "RPBE": -0.11, "PBEsol": -0.25}, {"member": "Au", "note": "Its own record lists doubts.", "r²SCAN+rVV10": -0.07, "RPBE": -0.24, "PBEsol": -0.05}, {"member": "Co", "r²SCAN+rVV10": 1.04, "RPBE": 1.06}, {"member": "Cu", "note": "Its own record lists doubts.", "r²SCAN+rVV10": 0.39, "RPBE": 0.29, "PBEsol": 0.37}, {"member": "Fe", "r²SCAN+rVV10": 1.08, "RPBE": 1.01}, {"member": "Ir", "note": "Its own record lists doubts.", "r²SCAN+rVV10": 1.51, "RPBE": 1.37, "PBEsol": 1.61}, {"member": "Mg", "note": "Its own record lists doubts.", "r²SCAN+rVV10": -0.32, "RPBE": -0.12, "PBEsol": -0.33}, {"member": "Mo", "r²SCAN+rVV10": 1.76, "RPBE": 1.65, "PBEsol": 1.74}, {"member": "Nb", "note": "Its own record lists doubts.", "r²SCAN+rVV10": 1.32, "RPBE": 1.31, "PBEsol": 1.33}, {"member": "Ni", "note": "Its own record lists doubts.", "r²SCAN+rVV10": 0.82, "RPBE": 0.74}, {"member": "Pd", "note": "Its own record lists doubts.", "r²SCAN+rVV10": 0.21, "RPBE": 0.07, "PBEsol": 0.26}, {"member": "Pt", "note": "Its own record lists doubts.", "r²SCAN+rVV10": 0.42, "RPBE": 0.26, "PBEsol": 0.5}, {"member": "Re", "r²SCAN+rVV10": 2.2, "RPBE": 2.08, "PBEsol": 2.24}, {"member": "Rh", "note": "Its own record lists doubts.", "r²SCAN+rVV10": 1.0, "RPBE": 0.9, "PBEsol": 1.14}, {"member": "Ru", "r²SCAN+rVV10": 1.57, "RPBE": 1.51, "PBEsol": 1.75}, {"member": "Ta", "r²SCAN+rVV10": 1.87, "RPBE": 1.79, "PBEsol": 1.8}, {"member": "Ti", "r²SCAN+rVV10": 0.77, "RPBE": 0.94, "PBEsol": 0.89}, {"member": "W", "r²SCAN+rVV10": 2.47, "RPBE": 2.29, "PBEsol": 2.37}, {"member": "Zn", "note": "Its own record lists doubts.", "r²SCAN+rVV10": -0.15, "RPBE": -0.16, "PBEsol": -0.16}], "agreement": {"margin": 0.04, "RPBE against r²SCAN+rVV10": {"on_each_member's_sign": {"agree": 19, "disagree": 0, "too_close_to_tell": 1}, "on_each_pair's_order": {"agree": 179, "disagree": 5, "too_close_to_tell": 6}, "mean_difference": -0.055, "mean_absolute_difference_as_percent_of_the_mean_size": 11.5, "mean_absolute_difference_in_changes_between_members_as_percent_of_their_mean_size": 12.4}, "PBEsol against r²SCAN+rVV10": {"on_each_member's_sign": {"agree": 17, "disagree": 0}, "on_each_pair's_order": {"agree": 133, "disagree": 0, "too_close_to_tell": 3}, "mean_difference": 0.0312, "mean_absolute_difference_as_percent_of_the_mean_size": 6.1, "mean_absolute_difference_in_changes_between_members_as_percent_of_their_mean_size": 8.0}}}]}